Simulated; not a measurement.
{"series": "Wet etching by F⁻, with 2 further water molecules: Si(OSiH₃)–OSiH₃, with OH or F on the centre", "what_changes": "the number of F groups on the centre", "about": "These values are gathered from the members' own records, and the series may have further members that aren't given here. A pair of members is compared in the methods that have both. The methods disagree on it if two put it in opposite orders, each by more than any stated margin, and it's otherwise too close to tell if one is within that margin. Signs are counted likewise. A percentage is null where the mean size is within the margin. Agreement between methods doesn't show that they're right.", "quantities": [{"quantity": "the free-energy barrier at 25 °C, in kJ/mol, as the largest rise from the separate reactants, their complex or an intermediate", "methods_and_checks": ["Each cluster is a free molecule, whose name gives the bond that breaks after a dash, or as atoms 1 and 2 of its SMILES, and one step's rate isn't a film's etch rate. The functionals' values are def2-TZVPD single points by PySCF 2.15.1, in SMD water unless another continuum is named, on B3LYP-D4's structures, which a learned potential proposed, and with B3LYP-D4's vibrations. Any CCSD(T) is Psi4 1.11's DLPNO, with MP2's correction to the basis limit and ωB97M-V's solvation. The separate reactants are the cluster alone, and the etchant with its waters, each at 1 mol/L but for water, which is pure. Every method's barrier is along the path whose top is the lowest found by ωB97M-V, though it may start from a minimum beside that path, and every method's highest free energy is on that same path, which needn't be the lowest by the other methods. These calculations missed their check against measurements. ωB97M-V's barriers are 13 kJ/mol (17%) off on average for molecules in water, and order 49 of 53 clearly different pairs rightly, but its differences are about as far off as the measured ones are large. Against films' etch rates it's 27 kJ/mol (30%) off for Si, Ge and their compounds, and 44 (54%) too low for metals' oxides. It orders only 24 of 35 clear pairs of films rightly, and wrongly makes nitride faster than silica in dilute HF, and Ge slower than Si in H₂O₂."], "members": [{"member": "Si(OSiH₃)(OH)₂–OSiH₃", "note": "Associative.", "ωB97M-V": 50.7, "PBE0-D3(BJ)": 52.5, "r²SCAN-D4": 44.2, "LC-ωPBE-D3(BJ)": 61.5, "CCSD(T)": 54.0, "ωB97M-V in C-PCM": 44.7}, {"member": "Si(OSiH₃)F₂–OSiH₃", "note": "Associative.", "ωB97M-V": 64.7, "PBE0-D3(BJ)": 61.2, "r²SCAN-D4": 52.0, "LC-ωPBE-D3(BJ)": 59.7, "CCSD(T)": 76.9, "ωB97M-V in C-PCM": 62.2}], "agreement": {"margin": 4.0, "all methods": {"on_each_member's_sign": {"agree": 2, "disagree": 0}, "on_each_pair's_order": {"agree": 0, "disagree": 0, "too_close_to_tell": 1}}, "PBE0-D3(BJ) against ωB97M-V": {"on_each_member's_sign": {"agree": 2, "disagree": 0}, "on_each_pair's_order": {"agree": 1, "disagree": 0}, "mean_difference": -0.85, "mean_absolute_difference_as_percent_of_the_mean_size": 4.6, "mean_absolute_difference_in_changes_between_members_as_percent_of_their_mean_size": 37.9}, "r²SCAN-D4 against ωB97M-V": {"on_each_member's_sign": {"agree": 2, "disagree": 0}, "on_each_pair's_order": {"agree": 1, "disagree": 0}, "mean_difference": -9.6, "mean_absolute_difference_as_percent_of_the_mean_size": 16.6, "mean_absolute_difference_in_changes_between_members_as_percent_of_their_mean_size": 44.3}, "LC-ωPBE-D3(BJ) against ωB97M-V": {"on_each_member's_sign": {"agree": 2, "disagree": 0}, "on_each_pair's_order": {"agree": 0, "disagree": 0, "too_close_to_tell": 1}, "mean_difference": 2.9, "mean_absolute_difference_as_percent_of_the_mean_size": 13.7, "mean_absolute_difference_in_changes_between_members_as_percent_of_their_mean_size": 112.9}, "CCSD(T) against ωB97M-V": {"on_each_member's_sign": {"agree": 2, "disagree": 0}, "on_each_pair's_order": {"agree": 1, "disagree": 0}, "mean_difference": 7.75, "mean_absolute_difference_as_percent_of_the_mean_size": 13.4, "mean_absolute_difference_in_changes_between_members_as_percent_of_their_mean_size": 63.6}, "ωB97M-V in C-PCM against ωB97M-V": {"on_each_member's_sign": {"agree": 2, "disagree": 0}, "on_each_pair's_order": {"agree": 1, "disagree": 0}, "mean_difference": -4.25, "mean_absolute_difference_as_percent_of_the_mean_size": 7.4, "mean_absolute_difference_in_changes_between_members_as_percent_of_their_mean_size": 25.0}}}, {"quantity": "the path's highest free energy above the separate reactants at 25 °C, in kJ/mol", "methods_and_checks": ["Each cluster is a free molecule, whose name gives the bond that breaks after a dash, or as atoms 1 and 2 of its SMILES, and one step's rate isn't a film's etch rate. The functionals' values are def2-TZVPD single points by PySCF 2.15.1, in SMD water unless another continuum is named, on B3LYP-D4's structures, which a learned potential proposed, and with B3LYP-D4's vibrations. Any CCSD(T) is Psi4 1.11's DLPNO, with MP2's correction to the basis limit and ωB97M-V's solvation. The separate reactants are the cluster alone, and the etchant with its waters, each at 1 mol/L but for water, which is pure. Every method's barrier is along the path whose top is the lowest found by ωB97M-V, though it may start from a minimum beside that path, and every method's highest free energy is on that same path, which needn't be the lowest by the other methods. These calculations missed their check against measurements. ωB97M-V's barriers are 13 kJ/mol (17%) off on average for molecules in water, and order 49 of 53 clearly different pairs rightly, but its differences are about as far off as the measured ones are large. Against films' etch rates it's 27 kJ/mol (30%) off for Si, Ge and their compounds, and 44 (54%) too low for metals' oxides. It orders only 24 of 35 clear pairs of films rightly, and wrongly makes nitride faster than silica in dilute HF, and Ge slower than Si in H₂O₂."], "members": [{"member": "Si(OSiH₃)(OH)₂–OSiH₃", "ωB97M-V": 50.7, "PBE0-D3(BJ)": 52.5, "r²SCAN-D4": 40.3, "LC-ωPBE-D3(BJ)": 61.5, "CCSD(T)": 54.0, "ωB97M-V in C-PCM": 44.7}, {"member": "Si(OSiH₃)F₂–OSiH₃", "ωB97M-V": 37.7, "PBE0-D3(BJ)": 44.1, "r²SCAN-D4": 31.0, "LC-ωPBE-D3(BJ)": 42.8, "CCSD(T)": 54.3, "ωB97M-V in C-PCM": 35.8}], "agreement": {"margin": 4.0, "all methods": {"on_each_member's_sign": {"agree": 2, "disagree": 0}, "on_each_pair's_order": {"agree": 0, "disagree": 0, "too_close_to_tell": 1}}, "PBE0-D3(BJ) against ωB97M-V": {"on_each_member's_sign": {"agree": 2, "disagree": 0}, "on_each_pair's_order": {"agree": 1, "disagree": 0}, "mean_difference": 4.1, "mean_absolute_difference_as_percent_of_the_mean_size": 9.3, "mean_absolute_difference_in_changes_between_members_as_percent_of_their_mean_size": 35.4}, "r²SCAN-D4 against ωB97M-V": {"on_each_member's_sign": {"agree": 2, "disagree": 0}, "on_each_pair's_order": {"agree": 1, "disagree": 0}, "mean_difference": -8.55, "mean_absolute_difference_as_percent_of_the_mean_size": 19.3, "mean_absolute_difference_in_changes_between_members_as_percent_of_their_mean_size": 28.5}, "LC-ωPBE-D3(BJ) against ωB97M-V": {"on_each_member's_sign": {"agree": 2, "disagree": 0}, "on_each_pair's_order": {"agree": 1, "disagree": 0}, "mean_difference": 7.95, "mean_absolute_difference_as_percent_of_the_mean_size": 18.0, "mean_absolute_difference_in_changes_between_members_as_percent_of_their_mean_size": 43.8}, "CCSD(T) against ωB97M-V": {"on_each_member's_sign": {"agree": 2, "disagree": 0}, "on_each_pair's_order": {"agree": 0, "disagree": 0, "too_close_to_tell": 1}, "mean_difference": 9.95, "mean_absolute_difference_as_percent_of_the_mean_size": 22.5, "mean_absolute_difference_in_changes_between_members_as_percent_of_their_mean_size": 102.3}, "ωB97M-V in C-PCM against ωB97M-V": {"on_each_member's_sign": {"agree": 2, "disagree": 0}, "on_each_pair's_order": {"agree": 1, "disagree": 0}, "mean_difference": -3.95, "mean_absolute_difference_as_percent_of_the_mean_size": 8.9, "mean_absolute_difference_in_changes_between_members_as_percent_of_their_mean_size": 31.5}}}]}